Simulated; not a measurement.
{"title": "Diffusion of Cu through WC, as an interstitial", "series": ["Cu in conducting carbides, between the sites", "Guests in WC, between the sites"], "method": "Plane-wave PAW DFT in our DFT code, in a neutral periodic cell of the ideal crystal, of fixed size, at 0 K, with no zero-point energy or spin–orbit coupling. The learned potentials PET-MAD-S 1.6 and PET-OMat-S 1.0 proposed starting structures, and give none of the values. r²SCAN relaxed them with quicker settings: a 2×2×2 k-mesh, a smearing of 0.2 eV, coarser grids, larger cores for a host's late metals, and plane waves that fade out around 390 eV. r²SCAN's energies are single points at those structures, on a 6×6×6 mesh (interpolated from a coarser one) with that cutoff at 450 eV and a search for lower electronic and magnetic states, and are extrapolated from a smearing of 0.1 eV to none. PBEsol, RPBE and optB86b-vdW gave single points on the coarse mesh, with spin only where r²SCAN has moments and with those structures stretched to each one's own lattice, and take r²SCAN's correction for the mesh. HSE06 did likewise at r²SCAN's lattice, for r²SCAN's lowest form and highest saddle alone, though a hybrid on so coarse a mesh is unreliable in a conductor.", "search": "As the barrier was high, each potential led a search of its own. In the one that is kept, the potential found 4 forms and tried 51 paths between them. Over both, r²SCAN made 29 relaxations, screened the saddles that could matter by single points, and made 16 climbing-image elastic bands, from bent starts. No saddle's vibrations were calculated. The search lets the guest push out a host atom that stays near, but adds no other defect to the ideal crystal. This is diffusion through the perfect lattice, while in a real film grain boundaries are often much faster.", "definitions": "The migration barrier is the highest saddle of the lowest path found on which the guest can travel without end, over the defect's lowest form. The highest saddle over the guest's own element is the solution energy plus the barrier. The guest comes from face-centred cubic Cu. The host's formation energy takes its carbon from diamond. A relaxation volume is by how much the defect would swell the crystal at a fixed shape (which the bulk modulus also assumes), and directions are on the conventional cell's three axes.", "known_errors": "Interstitials' barriers in compounds haven't been checked against measurements. In tests, a final mesh 1.6 times as dense moved 9 barriers by 0.01 eV on average (0.4% of their size, and 0.03 eV at most), and 21 vacancies' formation energies by 0.03 eV on average (1.4% of their size, and 0.13 eV at most). Cells of twice the size moved 14 barriers by 0.09 eV on average (3.0% of their size, and 0.39 eV at most), and 12 vacancies' formation energies by 0.07 eV on average (2.3% of their size, and 0.29 eV at most). VASP in our DFT code's place moved 7 barriers by 0.01 eV on average (0.3% of their size, and 0.02 eV at most), and 4 vacancies' formation energies by 0.01 eV on average (0.3% of their size, and 0.02 eV at most). The search can miss a lower path or form. Of 53 routes that a test searched again, twice as hard and with other potentials, 4 ended with a saddle or a resting form over 0.1 eV lower, and 2 with one that much higher, by up to 23% of the barrier. ", "host": {"name": "WC", "structure": "WC type", "space_group": "P-6m2 (187)", "r²SCAN lattice constants, Å": [2.913, 2.913, 2.836], "r²SCAN bulk modulus, GPa": 404, "supercell": "128 sites, at least 11.34 Å from their images", "formation energy, eV per atom": {"r²SCAN": -0.23, "PBEsol": -0.25, "RPBE": -0.2, "optB86b-vdW": -0.25}, "r²SCAN mean Bader charges, e": {"W": 1.49, "C": -1.49}, "r²SCAN chemical potentials, in eV from the pure elements'": {"W-rich": {"W": 0.0, "C": -0.46}, "C-rich": {"W": -0.46, "C": 0.0}}}, "values": {"migration barrier, eV": {"r²SCAN": 3.95, "PBEsol": 3.59, "RPBE": 3.54, "optB86b-vdW": 3.6, "HSE06": 4.05}, "solution energy, eV": {"r²SCAN": 6.38, "PBEsol": 6.34, "RPBE": 6.44, "optB86b-vdW": 6.41}, "highest saddle over the guest's own element, eV": {"r²SCAN": 10.33, "PBEsol": 9.93, "RPBE": 9.97, "optB86b-vdW": 10.0}, "directions": "That barrier is for travel within the (0 0 1) plane or any equivalent.", "migration barrier in all three dimensions (an upper bound), eV": {"r²SCAN": 5.6, "PBEsol": 5.74, "RPBE": 5.42, "optB86b-vdW": 5.51}, "agreement": "r²SCAN, PBEsol, RPBE and optB86b-vdW put the migration barrier from 3.54 to 3.95 eV, a spread of 10% of r²SCAN's value."}, "rates": {"about": "Each is log₁₀ of a rate in s⁻¹, as ν exp(−E/kT) with that functional's energy. ν is 9.5 THz, the frequency in a sine-shaped well of the limiting hop's r²SCAN height, length and mass. That leaves out the entropy and the number of equivalent hops, which can add two or more decades, and an error of 0.1 eV is 0.75 decades at 400 °C.", "one interstitial's passages over the highest saddle": {"100 °C": {"r²SCAN": -40.3, "PBEsol": -35.6, "RPBE": -34.8, "optB86b-vdW": -35.6}, "400 °C": {"r²SCAN": -16.6, "PBEsol": -13.9, "RPBE": -13.5, "optB86b-vdW": -14.0}, "800 °C": {"r²SCAN": -5.6, "PBEsol": -3.9, "RPBE": -3.6, "optB86b-vdW": -3.9}}}, "the lowest form, in r²SCAN": {"form": "The guest lies off the sites, 1.68 Å from the nearest.", "guest's nearest atoms' distances, Å": {"C": [1.84, 1.84, 1.84], "W": [2.33, 2.33, 2.33, 2.33, 2.33, 2.33]}, "guest's Bader charge, e": -0.2, "guest's Bader volume, Å³": 8.1, "guest's moment, μB": 0.0, "relaxation volume, Å³": 13.2, "atoms around the guest (x y z from it, Å)": "C -1.59 0.92 0.00; C 0.00 -1.84 0.00; C 1.59 0.92 0.00; W 1.56 -0.90 1.48; W 1.56 -0.90 -1.48; W -1.56 -0.90 1.48; W 0.00 1.80 1.48; W 0.00 1.80 -1.48; W -1.56 -0.90 -1.48; C -1.47 0.85 2.84; C -1.47 0.85 -2.84; C 1.47 0.85 2.84; C 0.00 -1.70 2.84; C 1.47 0.85 -2.84; C 0.00 -1.70 -2.84; C 2.94 -1.70 0.00; C -2.94 -1.70 0.00; C 0.00 3.39 0.00"}, "the highest saddle, in r²SCAN": {"on a hop in which": "an atom of C moves 1.7 Å and the guest moves 1.65 Å", "guest's nearest atoms' distances, Å": {"C": [1.85, 2.19, 2.35], "W": [2.22, 2.22, 2.33, 2.33]}, "guest's Bader charge, e": -0.13, "guest's Bader volume, Å³": 9.2, "guest's moment, μB": 0.0, "relaxation volume, Å³": 13.9, "atoms around the guest (x y z from it, Å)": "C -1.78 -0.50 0.00; C 2.16 0.39 0.00; W 0.84 1.34 -1.56; W 0.83 1.34 1.56; W -0.79 -1.54 -1.56; W -0.79 -1.53 1.56; C 0.68 -2.25 0.00; W -2.20 1.14 -1.42; W -2.20 1.14 1.42; W 2.14 -1.34 -1.42; W 2.14 -1.34 1.42; C -0.74 0.33 -2.85; C -0.74 0.33 2.85; C 0.75 2.90 0.00; C -2.25 -2.20 0.00"}, "path": {"about": "Energies here are r²SCAN's with the quicker settings, over form A, which is the lowest with the final ones. These hops can be repeated without end, and each round advances the guest by 2.52 Å along [1 -1 0] on average.", "forms": {"A": {"energy, eV": 0.0, "form": "The guest lies off the sites, 1.68 Å from the nearest."}, "B": {"energy, eV": 2.42, "form": "The guest is on a site of C, 0.06 Å from its centre. An atom of C (1.8 Å from the guest) lies off the sites, 1.61 Å from an atom of C."}}, "hops": [{"from": "A", "to": "B", "in which": "an atom of C moves 1.7 Å and the guest moves 1.65 Å", "top, eV": 3.86}, {"from": "B", "to": "A", "in which": "an atom of C moves 1.7 Å and the guest moves 1.65 Å", "top, eV": 3.86}]}, "run_times": ["r²SCAN relaxation of the perfect supercell, in our DFT code (128 atoms): 47 s on 16 vCPUs (AMD EPYC).", "r²SCAN single points at the full cutoff, on the fine mesh with a search for lower electronic states, and on the coarse mesh, in our DFT code, 4 runs (128 to 129 atoms): 473 to 854 s each on 16 vCPUs (AMD EPYC).", "single points in PBEsol, RPBE, optB86b-vdW, in our DFT code, 2 runs (128 to 129 atoms): 138 to 310 s each on 8 vCPUs (AMD EPYC).", "relaxations of a reference crystal or molecule in each functional, in our DFT code, 8 runs (1 to 8 atoms): 5 to 17 s each on 8 vCPUs (AMD EPYC).", "a search for forms and paths with the learned potential PET-OMat-S 1.0, which only proposes structures (129 atoms): 3,395 s on 8 vCPUs (AMD EPYC).", "a stretch of the search for the lowest path, which is many r²SCAN relaxations and elastic bands, in our DFT code, 4 runs (129 atoms): 288 to 2,978 s each on 16 vCPUs (AMD EPYC, Intel Xeon).", "a search for forms and paths with the learned potential PET-MAD-S 1.6, which only proposes structures (129 atoms): 2,176 s on 8 vCPUs (Intel Xeon).", "single points in HSE06, in our DFT code (129 atoms): 43 s on one H200."]}